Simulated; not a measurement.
{"formula": "Sr3PdGa10O20", "space_group": "C2/m", "property": "effective masses", "method": {"name": "r²SCAN without spin–orbit coupling or phonons, as the bare bands' conductivity masses, averaged over each edge's carriers at 300 K", "program": "The DFT code and BoltzTraP2 26.3.1"}, "notes": ["A carrier's mass is the harmonic mean over directions.", "The distance to the next band is the least at one k-point, among the states within 0.1 eV of the edge.", "A density-of-states mass gives the effective density of states at 300 K, and can lie under the conductivity mass where a band isn't parabolic.", "Values are capped at 50 mₑ. A heavier mass is only rough, and the interpolation's noise can make it far too light.", "Coordinates of k are in the reciprocal axes of the conventional cell.", "The remaining notes are on the crystal's structure and ground state.", "In our tests on compounds of Rh, Ir, Pd, Pt or Au with oxygen or a halogen, the gap in r²SCAN was typically 30 to 50% narrower than HSE06's, which may itself be too wide."], "caution": "Some of these results are doubtful; see the notes after them.", "structure": {"cell": {"a": 15.509, "b": 11.621, "c": 5.153, "beta": 108.75}, "sites": [["Sr", "2a", 0, 0, 0], ["Sr", "4i", 0.2749, 0, 0.291], ["Pd", "2b", 0, 0.5, 0], ["Ga", "4h", 0, 0.3672, 0.5], ["Ga", "8j", 0.1385, 0.2838, 0.168], ["Ga", "8j", 0.1424, 0.1361, 0.6549], ["O", "4i", 0.0943, 0, 0.4948], ["O", "4i", 0.4326, 0, 0.6019], ["O", "8j", 0.0752, 0.382, 0.8876], ["O", "8j", 0.0802, 0.2528, 0.4248], ["O", "8j", 0.1408, 0.1407, 0.011], ["O", "8j", 0.2407, 0.3632, 0.3493]], "relaxed_in": "r²SCAN", "starting_structure": "a guess, made by putting other elements into another crystal's structure, and relaxing or resizing it with learned potentials"}, "values": {"electron_mass_mₑ": "over 50", "electron_masses_by_direction_mₑ": {"along b": 18, "at 15° from c": "over 50", "at 15° from the normal to the bc plane": "over 50"}, "electron_density_of_states_mass_mₑ": 21, "effective_density_of_conduction_states_at_300_K_per_cm3": 2.4e+21, "conduction_bottom_at": "zone-boundary point k = (0.5, 0.5, 0)", "distance_to_the_next_conduction_band_eV": 0.21, "hole_mass_mₑ": 3.9, "hole_masses_by_direction_mₑ": {"along c": 1.3, "normal to the bc plane": "over 50", "along b": "over 50"}, "hole_density_of_states_mass_mₑ": 6.4, "effective_density_of_valence_states_at_300_K_per_cm3": 4e+20, "valence_top_at": "zone-boundary point k = (1, 0, −0.5)", "distance_to_the_next_valence_band_eV": 0.24}, "ground_state": {"method": "r²SCAN", "program": "dft", "energy_above_hull_meV_per_atom": 0, "magnetic_order": "none"}, "notes_on_the_results": {"notes": ["Electrons, whose edge lies at the zone-boundary point k = (0.5, 0.5, 0): 18.4 mₑ along b, 450 at 15° from c and 980 at 15° from the normal to the bc plane, with a harmonic mean of 52. Their density-of-states mass, with all bands and valleys, is 20.7 mₑ. At the edge's own wavevector, the next band lies 0.48 eV higher. Among the states within 0.1 eV of the edge, that vertical distance falls to about 0.21 eV.", "Holes, whose edge lies at the zone-boundary point k = (1, 0, −0.5): 1.33 mₑ along c, 120 normal to the bc plane and 230 along b, with a harmonic mean of 3.93. Their density-of-states mass, with all bands and valleys, is 6.38 mₑ. At the edge's own wavevector, the next band lies 0.39 eV lower. Among the states within 0.1 eV of the edge, that vertical distance falls to about 0.24 eV."], "on_the_method": {"known_error": "We have no test on bands as narrow as its electrons' and holes', whose masses depend strongly on the functional, and whose real carriers often hop as small polarons."}}, "run_times": {"this_property": ["r²SCAN single point with band energies, 4 runs (34 atoms, 24 k-points): from 18 s (bands at 42 k-points) to 1.8 min (bands at 320 k-points) on 16 vCPUs (AMD EPYC), summing to 4.1 min.", "r²SCAN single point with band energies (34 atoms, 24 k-points, bands at 1 k-point): 20 s on 4 vCPUs (AMD EPYC).", "BoltzTraP2, band interpolation and Boltzmann transport (34 atoms, 5 bands, 251 irreducible k-points): 3 s on 4 vCPUs (AMD EPYC).", "Together these used 68 vCPU-minutes."]}}